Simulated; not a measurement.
{"material": "P-3m1 SrZn₂As₂(0001) on R-3c Ga₂O₃(0001)", "family": "junctions of semiconductors and insulators", "design": {"substrate": "Ga2O3 R-3c", "film": "SrZn2As2", "fit": 1}, "method": "One abrupt interface between two stoichiometric slabs in vacuum, at 0 K, with the film strained to the substrate. Indices are on the axes of each space group's standard setting. Each crystal was relaxed beforehand in r²SCAN+rVV10 in VASP. The learned potential PET-MAD ranked its faces and endings, and with D3 chose the arrangement, and but for magnetic metals and some other magnets set the film's thinning and inner displacements and each slab's far face, which DFT holds as they are. r²SCAN+rVV10 in our DFT code (PAW, 480 eV, dipole correction) relaxed up to 6 Å on each side of the interface, and the same atoms of each slab alone, for up to three pairs of endings. The values are those of the pair with the highest work of separation less the cost of its two cuts, which is the potential's less what the bare slabs gain in DFT. Band edges are those of the unstrained bulk crystals in HSE06, plus any spin–orbit shift from r²SCAN in VASP, lined up by the atoms' potentials in each slab's middle, and followed to the interface along any field there.", "check_against_measurements": {"summary": "The valence offsets were compared with published measurements on 103 pairs, whatever face was measured, and the conduction offsets on 40, many of them derived from measured gaps. They were 0.91 and 0.93 eV off (root mean square). Half of the valence offsets were within 0.38 eV, but 19 missed by over 1 eV, and the worst by 3.9 eV. Sorted afterwards, those with a face that is said to be made neutral by a partly filled plane, or with a warning of a field, did no better than predicting no change, and those with a gap of over 6 eV were about 1.2 eV off. The work and the dipole are unchecked. About a fifth of the library was added after this comparison: most of its magnets, ordered alloys and semimetals, every crystal of over 24 atoms, and those with Pr, Nd or a noble gas.", "properties": {"valence offset": {"bar": "missed, with a mean error in a change of 0.92 eV, against a bar of 0.35 and 1.76 for predicting no change", "least_change_taken_as_resolved": "0.95 eV"}, "conduction offset": {"bar": "missed, with a mean error in a change of 0.70 eV, against a bar of 0.35 and 1.42 for predicting no change", "least_change_taken_as_resolved": "0.95 eV"}}}, "known_limit": "Our DFT code often warns that a k-mesh, which is shifted off Γ, lacks the crystal's symmetry. For 107 bulk crystals with that warning, the HSE06 gaps were within 0.1 eV of VASP's. Its effect on the slabs is untested.", "warnings": ["Nothing tests how far the two crystals would react in time, or whether this interface could be grown. Other faces, endings or oxygen contents can give very different values."], "substrate": {"formula": "Ga2O3", "space_group": "R-3c", "lattice_lengths_A": [4.985, 4.985, 13.421], "face": "(0001)", "cells_in_the_ending": 1, "outer_planes_before_relaxing": "Ga, O₃ at 0.8 Å, Ga at 1.6 Å, Ga at 2.2 Å", "on_the_relaxed_bare_face": "each element's outermost atom lies at a depth of 0.0 Å for Ga and 0.1 Å for O", "hse06_gap_eV": 4.63, "r2scan_rvv10_gap_without_spin_orbit_coupling_eV": 3.53, "spin_orbit_coupling_included": true, "bare_ionisation_energy_eV": 7.95, "bare_electron_affinity_eV": 3.31}, "film": {"formula": "SrZn2As2", "space_group": "P-3m1", "lattice_lengths_A": [4.202, 4.202, 7.247], "face": "(0001)", "cells_in_the_ending": 1, "outer_planes_before_relaxing": "Zn, As at 0.7 Å, Sr at 2.7 Å", "on_the_relaxed_bare_face": "each element's outermost atom lies at a depth of 0.0 Å for Zn, 0.3 Å for As and 2.4 Å for Sr", "note": "The lattice lengths are the unstrained crystal's, and the bare levels the strained film's.", "hse06_gap_eV": 1.09, "r2scan_rvv10_gap_without_spin_orbit_coupling_eV": 0.73, "spin_orbit_coupling_included": true, "bare_ionisation_energy_eV": 4.76, "bare_electron_affinity_eV": 3.67}, "fit": "4 cells of SrZn₂As₂(0001) on 3 of Ga₂O₃(0001), with [2-1-10] along [10-10], in 64.6 Å² and 200 atoms; the film is strained by +2.7% and +2.7% in the plane and −1.6% along its normal", "values": {"valence_offset_eV": 3.05, "conduction_offset_eV": -0.5, "work_of_separation_J_per_m2": 1.28, "shortest_distance_across_A": 2.05, "interface_dipole_eV": -0.14, "alignment": "straddling (type I), with the lower conduction edge in SrZn₂As₂ and the higher valence edge in SrZn₂As₂"}, "standard_errors": {}, "definitions": {"valence_offset_eV": "The film's valence edge less the substrate's.", "conduction_offset_eV": "The film's conduction edge less the substrate's.", "work_of_separation_J_per_m2": "The energy to part the interface into two relaxed slabs, with the film still strained.", "shortest_distance_across_A": "The shortest distance between an atom of the substrate and one of the film.", "interface_dipole_eV": "How far joining raises the film's levels against the substrate's, from where a common vacuum level puts them."}, "search": ["the learned potential PET-MAD, with D3's dispersion, relaxed 32 placings, and has a work of separation of 1.28 J/m² for this one", "Ga₂O₃ ends, before relaxing and in one cell of its face, in Ga, O₃ at 0.8 Å, Ga at 1.6 Å, Ga at 2.2 Å", "SrZn₂As₂ ends, before relaxing and in one cell of its face, in Zn, As at 0.7 Å, Sr at 2.7 Å"], "other_endings": [], "bonding": "shortest distance across 2.05 Å (Zn–O, the film's atom first); contacts within 1.17 times their covalent radii and 0.7 Å of both atoms' shortest: Zn–O 7.7 per nm² at 2.05–2.20 Å, As–Ga 4.6 per nm² at 2.48 Å", "structure": {"cell_A": [[0.0, 8.635, 0.0], [-7.478, -4.318, 0.0], [0.0, 0.0, 57.6]], "symbols": "Ga O O O Ga Ga O O O Ga Ga O O O Ga Ga O O O Ga Ga O O O Ga Ga O O O Ga Ga O O O Ga Ga O O O Ga Ga O O O Ga Ga O O O Ga Ga O O O Ga Ga O O O Ga Ga O O O Ga Ga O O O Ga Ga O O O Ga Ga O O O Ga Ga O O O Ga Ga O O O Ga Ga O O O Ga Ga O O O Ga Ga O O O Ga Ga O O O Ga Ga O O O Ga Ga O O O Ga Zn As Sr As Zn Zn As Sr As Zn Zn As Sr As Zn Zn As Sr As Zn Zn As Sr As Zn Zn As Sr As Zn Zn As Sr As Zn Zn As Sr As Zn Zn As Sr As Zn Zn As Sr As Zn Zn As Sr As Zn Zn As Sr As Zn Zn As Sr As Zn Zn As Sr As Zn Zn As Sr As Zn Zn As Sr As Zn", "substrate_atoms": 120, "positions_from_the_learned_potential_A": [[-4.99, 2.88, 6.62], [-3.22, 2.94, 6.75], [-5.92, 4.38, 6.75], [-0.83, 1.32, 6.75], [-2.49, 1.44, 7.64], [-2.49, 4.32, 8.0], [-1.73, 2.78, 8.99], [-4.03, 1.43, 8.99], [-1.72, 0.11, 8.99], [-4.99, 2.88, 9.85], [-2.49, 1.44, 10.41], [-5.74, 1.57, 11.24], [-3.47, 2.88, 11.24], [-5.74, 4.19, 11.24], [-2.49, 4.32, 12.07], [-4.99, 2.88, 12.66], [-4.23, 1.31, 13.48], [-4.01, 4.32, 13.48], [-1.74, 3.01, 13.48], [-2.49, 1.44, 14.3], [-2.49, 4.32, 14.89], [-3.25, 0.13, 15.72], [-0.98, 1.44, 15.72], [-3.25, 2.75, 15.72], [-4.99, 2.88, 16.54], [-2.49, 1.44, 17.13], [-4.24, 4.19, 17.94], [-6.5, 2.87, 17.99], [-4.24, 1.56, 17.96], [-2.49, 4.32, 18.68], [-5.0, 2.87, 19.37], [-3.26, 2.97, 20.11], [-5.97, 4.32, 20.25], [-0.75, 1.3, 20.25], [-2.5, 1.46, 21.07], [-2.49, 4.32, 21.4], [-1.83, 2.8, 22.28], [-4.08, 1.48, 22.52], [-1.73, 0.1, 22.55], [-4.94, 3.08, 23.06], [-0.0, 2.88, 6.62], [-5.71, -1.38, 6.75], [-0.94, 4.38, 6.75], [-3.32, 5.63, 6.75], [-4.99, 5.76, 7.64], [-4.99, 0.0, 8.0], [-4.22, -1.54, 8.99], [-6.53, -2.88, 8.99], [-4.21, 4.42, 8.99], [-0.0, 2.88, 9.85], [-4.99, -2.88, 10.41], [-0.76, 1.57, 11.24], [-5.97, -1.44, 11.24], [-0.76, 4.19, 11.24], [-4.99, -0.0, 12.07], [-0.0, 2.88, 12.66], [-6.72, -3.01, 13.48], [-6.5, -0.0, 13.48], [-4.23, -1.31, 13.48], [-4.99, 5.76, 14.3], [-4.99, -0.0, 14.89], [-5.74, 4.45, 15.72], [-3.47, 5.76, 15.72], [-5.74, -1.57, 15.72], [-0.0, 2.88, 16.54], [-4.99, 5.76, 17.13], [-6.71, -0.13, 17.96], [-1.5, 2.87, 17.94], [-6.71, -2.75, 17.99], [-4.99, 0.0, 18.78], [-7.46, -1.45, 19.37], [-5.73, -1.32, 20.26], [-0.94, 4.33, 20.11], [-3.27, 5.65, 20.11], [-4.96, 5.75, 21.07], [-4.99, -0.0, 21.63], [-4.15, -1.52, 22.53], [-6.52, -2.87, 22.55], [-4.14, 4.5, 22.28], [-0.19, 2.82, 23.06], [-2.49, 7.2, 6.62], [-0.73, 7.26, 6.75], [-3.43, 0.06, 6.75], [-5.82, 1.32, 6.75], [-0.0, 5.76, 7.64], [-0.0, 0.0, 8.0], [-6.71, 2.78, 8.99], [-1.54, 5.75, 8.99], [-6.7, 0.11, 8.99], [-2.49, -1.44, 9.85], [-0.0, 5.76, 10.41], [-3.25, 5.89, 11.24], [-0.98, 7.2, 11.24], [-3.25, -0.13, 11.24], [-0.0, 8.64, 12.07], [-2.49, 7.2, 12.66], [-1.74, 5.63, 13.48], [-1.51, -0.0, 13.48], [-6.72, 3.01, 13.48], [-0.0, 5.76, 14.3], [-0.0, 8.64, 14.89], [-0.76, 4.45, 15.72], [-5.97, 1.44, 15.72], [-0.76, 7.07, 15.72], [-2.49, 7.2, 16.54], [-0.0, 5.76, 17.13], [-1.74, -0.12, 17.99], [-4.01, -1.43, 17.96], [-1.73, 5.9, 17.94], [-7.48, 4.32, 18.81], [-2.49, -1.42, 19.37], [-0.75, 7.33, 20.25], [-3.47, 0.01, 20.26], [-5.75, 1.31, 20.26], [-0.01, 5.74, 21.07], [-7.48, -4.32, 21.64], [-6.7, 2.77, 22.55], [-1.51, 5.65, 22.28], [-6.72, 0.04, 22.53], [-2.34, 7.06, 23.06], [-1.24, 6.48, 50.98], [-2.49, 0.0, 50.66], [-3.73, 6.48, 48.59], [-1.24, 6.48, 46.66], [-2.48, 0.0, 45.96], [-1.24, 6.48, 44.09], [-2.49, 0.0, 43.4], [-3.73, 6.48, 41.46], [-1.24, 6.48, 39.53], [-2.48, 0.0, 38.83], [-1.24, 6.48, 36.96], [-2.49, 0.0, 36.27], [-3.73, 6.48, 34.33], [-1.24, 6.48, 32.4], [-2.48, 0.0, 31.7], [-1.24, 6.48, 29.83], [-2.47, -0.01, 29.15], [-3.81, -2.11, 27.23], [-1.4, 6.5, 25.3], [-2.9, 1.02, 24.11], [-1.24, 2.16, 50.98], [-2.49, 4.32, 50.66], [-3.73, 2.16, 48.59], [-1.24, 2.16, 46.66], [-2.48, 4.32, 45.96], [-1.24, 2.16, 44.09], [-2.49, 4.32, 43.4], [-3.73, 2.16, 41.46], [-1.24, 2.16, 39.53], [-2.48, 4.32, 38.83], [-1.24, 2.16, 36.96], [-2.49, 4.32, 36.27], [-3.73, 2.16, 34.33], [-1.24, 2.16, 32.4], [-2.48, 4.32, 31.7], [-1.24, 2.16, 29.83], [-2.49, 4.32, 29.13], [-3.74, 2.08, 27.23], [-1.15, 2.29, 25.3], [-2.5, 4.32, 25.12], [-4.98, 4.32, 50.98], [-6.23, -2.16, 50.66], [-7.47, 4.32, 48.59], [-4.98, 4.32, 46.66], [-6.22, -2.16, 45.96], [-4.98, 4.32, 44.09], [-6.22, -2.16, 43.4], [-7.47, 4.32, 41.46], [-4.98, 4.32, 39.53], [-6.22, -2.16, 38.83], [-4.98, 4.32, 36.96], [-6.22, -2.16, 36.27], [-7.47, 4.32, 34.33], [-4.98, 4.32, 32.4], [-6.22, -2.16, 31.7], [-4.98, 4.32, 29.83], [-6.25, -2.17, 29.15], [-0.0, 0.0, 27.1], [-4.93, 4.17, 25.3], [-5.15, -2.32, 24.11], [-4.98, 0.0, 50.98], [-6.23, 2.16, 50.66], [-7.47, 0.0, 48.59], [-4.98, 0.0, 46.66], [-6.22, 2.16, 45.96], [-4.98, 0.0, 44.09], [-6.22, 2.16, 43.4], [-7.47, 0.0, 41.46], [-4.98, 0.0, 39.53], [-6.22, 2.16, 38.83], [-4.98, 0.0, 36.96], [-6.22, 2.16, 36.27], [-7.47, 0.0, 34.33], [-4.98, 0.0, 32.4], [-6.22, 2.16, 31.7], [-4.98, 0.0, 29.83], [-6.23, 2.18, 29.15], [-7.41, 0.04, 27.23], [-4.98, 0.0, 25.32], [-6.91, 1.3, 24.11]], "relaxed_positions_A": [[-4.99, 2.88, 6.62], [-3.22, 2.94, 6.75], [-5.92, 4.38, 6.75], [-0.83, 1.32, 6.75], [-2.49, 1.44, 7.64], [-2.49, 4.32, 8.0], [-1.73, 2.78, 8.99], [-4.03, 1.43, 8.99], [-1.72, 0.11, 8.99], [-4.99, 2.88, 9.85], [-2.49, 1.44, 10.41], [-5.74, 1.57, 11.24], [-3.47, 2.88, 11.24], [-5.74, 4.19, 11.24], [-2.49, 4.32, 12.07], [-4.99, 2.88, 12.66], [-4.23, 1.31, 13.48], [-4.01, 4.32, 13.48], [-1.74, 3.01, 13.48], [-2.49, 1.44, 14.3], [-2.49, 4.32, 14.89], [-3.25, 0.13, 15.72], [-0.98, 1.44, 15.72], [-3.25, 2.75, 15.72], [-4.99, 2.88, 16.54], [-2.49, 1.44, 17.13], [-4.24, 4.18, 17.93], [-6.5, 2.88, 17.97], [-4.24, 1.56, 17.95], [-2.49, 4.32, 18.69], [-5.0, 2.87, 19.37], [-3.25, 2.97, 20.09], [-5.97, 4.32, 20.22], [-0.76, 1.3, 20.22], [-2.5, 1.45, 21.08], [-2.49, 4.32, 21.39], [-1.82, 2.81, 22.26], [-4.08, 1.48, 22.5], [-1.73, 0.11, 22.51], [-4.95, 3.07, 23.06], [-0.0, 2.88, 6.62], [-5.71, -1.38, 6.75], [-0.94, 4.38, 6.75], [-3.32, 5.63, 6.75], [-4.99, 5.76, 7.64], [-4.99, 0.0, 8.0], [-4.22, -1.54, 8.99], [-6.53, -2.88, 8.99], [-4.21, 4.42, 8.99], [-0.0, 2.88, 9.85], [-4.99, -2.88, 10.41], [-0.76, 1.57, 11.24], [-5.97, -1.44, 11.24], [-0.76, 4.19, 11.24], [-4.99, 0.0, 12.07], [0.0, 2.88, 12.66], [-6.72, -3.01, 13.48], [-6.5, 0.0, 13.48], [-4.23, -1.31, 13.48], [-4.99, 5.76, 14.3], [-4.99, 0.0, 14.89], [-5.74, 4.45, 15.72], [-3.47, 5.76, 15.72], [-5.74, -1.57, 15.72], [0.0, 2.88, 16.54], [-4.99, 5.76, 17.13], [-6.71, -0.13, 17.95], [-1.5, 2.87, 17.92], [-6.72, -2.75, 17.97], [-4.99, -0.0, 18.78], [-7.47, -1.45, 19.37], [-5.73, -1.32, 20.24], [-0.94, 4.33, 20.09], [-3.28, 5.65, 20.09], [-4.97, 5.76, 21.08], [-4.99, -0.0, 21.62], [-4.16, -1.52, 22.5], [-6.52, -2.87, 22.52], [-4.14, 4.49, 22.26], [-0.19, 2.81, 23.06], [-2.49, 7.2, 6.62], [-0.73, 7.26, 6.75], [-3.43, 0.06, 6.75], [-5.82, 1.32, 6.75], [-0.0, 5.76, 7.64], [-0.0, 0.0, 8.0], [-6.71, 2.78, 8.99], [-1.54, 5.75, 8.99], [-6.7, 0.11, 8.99], [-2.49, -1.44, 9.85], [-0.0, 5.76, 10.41], [-3.25, 5.89, 11.24], [-0.98, 7.2, 11.24], [-3.25, -0.13, 11.24], [0.0, 8.64, 12.07], [-2.49, 7.2, 12.66], [-1.74, 5.63, 13.48], [-1.51, 0.0, 13.48], [-6.72, 3.01, 13.48], [0.0, 5.76, 14.3], [0.0, 8.64, 14.89], [-0.76, 4.45, 15.72], [-5.97, 1.44, 15.72], [-0.76, 7.07, 15.72], [-2.49, 7.2, 16.54], [0.0, 5.76, 17.13], [-1.74, -0.12, 17.97], [-4.01, -1.42, 17.95], [-1.73, 5.9, 17.92], [-7.48, 4.32, 18.81], [-2.49, -1.42, 19.37], [-0.75, 7.33, 20.22], [-3.47, 0.01, 20.24], [-5.75, 1.31, 20.24], [-0.01, 5.74, 21.08], [-7.48, -4.32, 21.63], [-6.7, 2.77, 22.51], [-1.52, 5.66, 22.26], [-6.72, 0.05, 22.49], [-2.34, 7.07, 23.06], [-1.24, 6.48, 51.01], [-2.49, 0.0, 50.68], [-3.73, 6.48, 48.62], [-1.24, 6.48, 46.68], [-2.49, 0.0, 45.98], [-1.24, 6.48, 44.12], [-2.49, 0.01, 43.42], [-3.73, 6.48, 41.49], [-1.24, 6.48, 39.55], [-2.49, 0.0, 38.85], [-1.24, 6.48, 36.98], [-2.49, 0.01, 36.29], [-3.73, 6.48, 34.35], [-1.24, 6.48, 32.42], [-2.49, 0.0, 31.72], [-1.24, 6.48, 29.85], [-2.47, -0.01, 29.16], [-3.8, -2.12, 27.25], [-1.39, 6.5, 25.28], [-2.93, 1.01, 24.13], [-1.24, 2.16, 51.01], [-2.49, 4.32, 50.68], [-3.73, 2.17, 48.62], [-1.24, 2.16, 46.68], [-2.49, 4.32, 45.98], [-1.24, 2.16, 44.12], [-2.49, 4.32, 43.42], [-3.73, 2.16, 41.49], [-1.24, 2.16, 39.55], [-2.49, 4.32, 38.85], [-1.24, 2.16, 36.98], [-2.49, 4.32, 36.29], [-3.73, 2.16, 34.35], [-1.24, 2.16, 32.42], [-2.49, 4.32, 31.72], [-1.24, 2.16, 29.85], [-2.49, 4.32, 29.15], [-3.73, 2.09, 27.26], [-1.15, 2.27, 25.28], [-2.49, 4.31, 25.09], [-4.98, 4.32, 51.01], [-6.23, -2.16, 50.68], [-7.47, 4.32, 48.62], [-4.98, 4.32, 46.68], [-6.23, -2.15, 45.98], [-4.98, 4.32, 44.12], [-6.23, -2.15, 43.42], [-7.47, 4.32, 41.49], [-4.98, 4.32, 39.55], [-6.23, -2.15, 38.85], [-4.98, 4.32, 36.98], [-6.23, -2.15, 36.29], [-7.47, 4.32, 34.35], [-4.98, 4.32, 32.42], [-6.23, -2.15, 31.72], [-4.98, 4.32, 29.85], [-6.24, -2.16, 29.16], [0.0, 0.0, 27.14], [-4.93, 4.17, 25.28], [-5.14, -2.29, 24.12], [-4.98, 0.0, 51.01], [-6.23, 2.16, 50.68], [-7.47, 0.01, 48.62], [-4.98, 0.0, 46.68], [-6.23, 2.16, 45.98], [-4.98, 0.0, 44.12], [-6.23, 2.16, 43.42], [-7.47, 0.0, 41.49], [-4.98, 0.0, 39.55], [-6.23, 2.16, 38.85], [-4.98, 0.0, 36.98], [-6.23, 2.16, 36.29], [-7.47, 0.0, 34.35], [-4.98, 0.0, 32.42], [-6.23, 2.16, 31.72], [-4.98, 0.0, 29.85], [-6.23, 2.18, 29.16], [-7.42, 0.04, 27.26], [-5.0, 0.0, 25.31], [-6.89, 1.28, 24.12]], "largest_force_eV_per_A": 0.052}, "run_times": ["structure search with the learned potential PET-MAD and D3 (200 atoms): 547 s on 16 vCPUs (AMD EPYC).", "r²SCAN+rVV10 potentials and edges of a bulk crystal in our DFT code, 2 runs (5 to 10 atoms): 5 s each on 16 vCPUs (AMD EPYC).", "HSE06 band edges of a bulk crystal in our DFT code, 2 runs (5 to 10 atoms): 7 s each on 16 vCPUs (AMD EPYC).", "r²SCAN+rVV10 relaxation of a slab in our DFT code, 3 runs (80 to 200 atoms): 80 to 1,122 s each on 16 vCPUs (Intel Xeon).", "r²SCAN+rVV10 single point of a slab in our DFT code (200 atoms): 310 s on 60 vCPUs (Intel Xeon).", "r²SCAN+rVV10 single point of a slab in our DFT code, 2 runs (80 to 120 atoms): 100 to 210 s each on 16 vCPUs (AMD EPYC, Intel Xeon)."]}